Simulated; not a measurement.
{"property": "how strain changes a point defect's energies", "host": "α-quartz", "formula": "SiO2", "defect": "S on a site of O", "symbol": "S_O", "method": "Plane-wave PAW DFT, in a supercell of 144 sites with one k-point away from Γ, Gaussian smearing of 0.01 eV and no symmetry, at 0 K and without vibrations, dispersion or spin–orbit coupling. Each charge starts from its own lowest site, structure and spin, which a search of many sites, rebonded shapes and random moves had found in r²SCAN and HSE06, without strain and with an older build. HSE06 relaxed the atoms to 0.005 eV/Å without strain, and to 0.01 at each strain of the series. DD-r²SCAN and r²SCAN each moved the atoms again, without strain. Each method has its own lattice and elastic constants, and its cutoff's middle is 510 eV in HSE06, 570 eV in DD-r²SCAN and 570 eV in r²SCAN. DD-r²SCAN is a dielectric-dependent global hybrid on r²SCAN, whose 41.7% of exact exchange is the inverse of r²SCAN's optical permittivity. G₀W₀ gives only the slope of the host's gap, on r²SCAN's orbitals and lattice and among 4×4×2 k-points, and warned that its gap or screening isn't converged. Each relaxed cell was searched for lower electronic states, with an open shell's net spin held. A strained one starts from the unstrained structure and magnetic order, so another form may come lower under strain. Dipoles come from the stress less the perfect supercell's, averaged over the defect's own symmetry. Charged formation energies have Kumagai and Oba's correction, with r²SCAN's static permittivity and its slope in the strain. Their dipoles take the band edge's own slope, in place of the program's estimated offset.", "known_error": "Against measurements, and as a share of their mean size, HSE06 missed the volumes of 12 dopants in Si, Ge, GaAs and diamond by 20% on average, the pressure shifts of 16 levels in Si, Ge, GaAs and InP by 19%, and the traceless dipoles of 6 defects in Si and diamond by 26%, with every clear sign right. Most of those levels' shifts are largely the band's own. No other host was checked, and so no oxide or nitride.", "definitions": "Strain and stress are positive in tension. The conventional cell's a lies along x and its b in the plane of x and y, and tensors are listed as xx, yy, zz, yz, xz and xy. The elastic dipole is minus the formation energy's slope in the strain, with the atoms' chemical potentials fixed. The relaxation volume is that energy's slope in the pressure, where 1 Å³ is 6.24 meV/GPa. It's the crystal's change of volume at a fixed number of sites. An atom's listed neighbours are only its nearest, and may leave out bonds that are over about a tenth longer. A charged defect's values depend on where its electrons go, and have the Fermi level tied to the valence band's top unless they name the conduction band. Where a strain splits either edge, dipoles and slopes take its mean, while the series takes the highest valence state and the lowest conduction one. Under biaxial strain the crystal is a film on the named plane with a free face, and under uniaxial stress a bar along the named direction with free sides, both by linear elasticity. Slopes are for the printed orientation under each equivalent plane or direction. The series takes at each sign the one that lowers the energy most, as if the defect could turn. Each charge is oriented and turned by itself, so the difference of two charges' printed slopes needn't be a level's. The values hold only for the printed form and its copies under the host's symmetry. Any form on an unlike site or along an unlike bond wasn't strained, though it can lie close in energy and have slopes of the other sign.", "notes": ["In this host relaxation volumes, and the slopes that follow from them, can depend on the supercell's size. In r²SCAN a larger supercell changed 5 of 14 tested states' relaxation volumes in this host by 12 to 26%.", "A charged state's volume from the pressure series' energies is rough in this host. A level that involves a strongly relaxed state can depend on the cell. ", "By the search it can also take the charge +2, at which it wasn't strained.", "All the methods share a supercell and k-point that needn't have the host's symmetry. Where an unpaired electron has nearly equal orbitals to choose from, that can pick one or turn the dipole."], "host_crystal": {"space_group": "P3_221", "a_b_c_Å": {"HSE06": [4.982, 4.982, 5.467], "DD-r²SCAN": [4.904, 4.904, 5.392], "r²SCAN": [4.919, 4.919, 5.416]}, "volume_per_atom_Å3": {"HSE06": 13.06, "DD-r²SCAN": 12.48, "r²SCAN": 12.61}, "bulk_modulus_GPa": {"HSE06": 32, "DD-r²SCAN": 36, "r²SCAN": 38}, "elastic_constants_in_HSE06_GPa": {"C11": 87, "C12": -3, "C13": 7, "C14": 20, "C24": -20, "C33": 94, "C44": 55, "C56": 20, "C66": 45}, "band_gap_eV": {"HSE06": 7.7, "DD-r²SCAN": 10.63, "r²SCAN": 6.61}, "gap_under_pressure_meV_per_GPa": {"HSE06": 105.0, "DD-r²SCAN": 129.0, "r²SCAN": 93.1, "G₀W₀": 77.2}, "dipole_to_add_per_unit_charge_for_the_conduction_band_in_HSE06_eV": [3.5, 3.5, 3.0, 0.0, 0.0, 0.0]}, "states": [{"charge": 1, "net_spin_μB": 1, "structure_in_HSE06": {"point_group_within_0.04_Å": "1", "in_words": "One S has 2 Si at 2.19 Å, and lies 0.64 Å from a site of O, which in the perfect crystal has 2 neighbours at a mean 1.61 Å. The host's other largest moves are O by 0.48 Å, O by 0.36 Å, Si by 0.32 Å and Si by 0.30 Å. The largest moments, in μB, are 0.78 on S.", "nearest_atoms_Å": ["S 0.00 0.00 0.00", "Si -1.88 0.92 0.63", "Si 1.15 1.15 -1.48", "O -2.52 -0.37 1.29", "O -4.14 -0.25 3.31"]}, "Bader_charges_and_volumes_in_HSE06": "S -0.75 e and 26.8 Å³; the perfect host's O -1.68 e and 18.2 Å³; the perfect host's Si +3.35 e and 2.7 Å³", "elastic_dipole_eV": {"HSE06": [4.7, -0.5, 2.5, 0.8, -2.5, -0.5], "DD-r²SCAN": [5.4, 0.1, 3.2, 0.5, -2.7, -0.6], "r²SCAN": [5.2, 0.3, 3.3, 0.1, -2.4, -0.5]}, "relaxation_volume_Å3": {"HSE06": 11.1, "DD-r²SCAN": 12.9, "r²SCAN": 12.3}, "relaxation_volume_with_the_Fermi_level_at_the_conduction_band_Å3": {"HSE06": 28.0, "DD-r²SCAN": 33.6, "r²SCAN": 27.2}, "slopes_of_the_formation_energy": {"meV_per_%_of_biaxial_strain": {"(0 0 1)": {"HSE06": -39, "DD-r²SCAN": -50, "r²SCAN": -48}}, "meV_per_%_of_strain_under_uniaxial_stress": {"[1 0 0]": {"HSE06": -43, "DD-r²SCAN": -50, "r²SCAN": -48}, "[1 1 0]": {"HSE06": -10, "DD-r²SCAN": -10, "r²SCAN": -8}, "[0 1 0]": {"HSE06": -2, "DD-r²SCAN": -4, "r²SCAN": -4}}}}, {"charge": 0, "net_spin_μB": 0, "structure_in_HSE06": {"point_group_within_0.1_Å": "1", "in_words": "One S has 2 Si at 2.08 to 2.09 Å, and lies 0.64 Å from a site of O, which in the perfect crystal has 2 neighbours at a mean 1.61 Å. The host's other largest moves are O by 0.48 Å, O by 0.40 Å and O by 0.35 Å.", "nearest_atoms_Å": ["S 0.00 0.00 0.00", "Si -1.76 0.92 0.61", "Si 1.10 1.11 -1.38", "O -2.51 -0.33 1.29", "O 1.29 0.12 -2.64", "O -4.11 -0.26 3.33"]}, "Bader_charges_and_volumes_in_HSE06": "S -1.44 e and 29.8 Å³", "elastic_dipole_eV": {"HSE06": [6.9, 1.4, 3.6, 2.1, -3.0, -0.7], "DD-r²SCAN": [7.6, 2.1, 4.3, 1.9, -3.1, -0.8], "r²SCAN": [7.4, 2.3, 4.5, 1.4, -2.9, -0.8]}, "relaxation_volume_Å3": {"HSE06": 20.0, "DD-r²SCAN": 20.9, "r²SCAN": 20.0}, "slopes_of_the_formation_energy": {"meV_per_%_of_biaxial_strain": {"(0 0 1)": {"HSE06": -78, "DD-r²SCAN": -90, "r²SCAN": -87}}, "meV_per_%_of_strain_under_uniaxial_stress": {"[1 0 0]": {"HSE06": -57, "DD-r²SCAN": -62, "r²SCAN": -61}, "[1 1 0]": {"HSE06": -31, "DD-r²SCAN": -29, "r²SCAN": -25}, "[0 1 0]": {"HSE06": -24, "DD-r²SCAN": -23, "r²SCAN": -22}}}}], "levels": [{"transition": "(+1/0)", "above_the_valence_band_eV": {"HSE06": 1.51, "DD-r²SCAN": 3.24, "r²SCAN": 0.79}, "growth_of_its_distance_from_the_valence_band_meV_per_GPa": {"HSE06": 55, "DD-r²SCAN": 50, "r²SCAN": 48}, "growth_of_its_distance_from_the_conduction_band_meV_per_GPa": {"HSE06": 50, "DD-r²SCAN": 79, "r²SCAN": 45}}], "agreement_of_the_methods": "Each of the defect's volumes and slopes has 3 methods. Of the 12 that aren't close to zero, they agree on every sign, and their range is a median 14% of the largest size. They agree on the order of the charges' volumes.", "series_in_HSE06": {"hydrostatic_pressure": {"volume_change_%": [-1.5, 0.0, 1.5], "pressure_GPa": [0.52, 0.0, -0.45], "band_gap_eV": [7.754, 7.702, 7.649], "charge_+1": {"change_in_formation_energy_meV": [36, 0, -28], "the_same_at_the_conduction_band_meV": [88, 0, -82], "mean_distance_from_S_to_its_2_nearest_Si_Å": [2.187, 2.191, 2.196]}, "charge_0": {"change_in_formation_energy_meV": [62, 0, -58], "mean_distance_from_S_to_its_2_nearest_Si_Å": [2.081, 2.084, 2.088]}, "(+1/0)_above_the_valence_band_eV": [1.537, 1.512, 1.482]}, "biaxial_strain_on_(0 0 1)": {"strain_%": [-2.0, -1.0, 0.0, 1.0, 2.0], "stress_GPa": [-1.82, -0.88, 0.0, 0.78, 1.53], "volume_change_per_unit_strain": 1.85, "band_gap_eV": [7.834, 7.768, 7.702, 7.633, 7.55], "rise_of_the_valence_top_beyond_its_mean_slope_meV": [-1, -1, 0, 4, 21], "charge_+1": {"change_in_formation_energy_meV": [87, 42, 0, -33, -46], "the_same_at_the_conduction_band_meV": [219, 107, 0, -102, -198], "mean_distance_from_S_to_its_2_nearest_Si_Å": [2.18, 2.185, 2.191, 2.197, 2.202]}, "charge_0": {"change_in_formation_energy_meV": [164, 80, 0, -76, -149], "mean_distance_from_S_to_its_2_nearest_Si_Å": [2.076, 2.08, 2.084, 2.089, 2.093]}, "(+1/0)_above_the_valence_band_eV": [1.589, 1.55, 1.512, 1.469, 1.408]}, "uniaxial_stress_along_[1 0 0]_unless_another_is_named": {"strain_%": [-1.0, 0.0, 1.0], "stress_GPa": [-0.8, 0.0, 0.8], "volume_change_per_unit_strain": 0.89, "band_gap_eV": [7.733, 7.702, 7.657], "rise_of_the_valence_top_beyond_its_mean_slope_meV": [0, 0, 13], "charge_+1": {"direction": ["[0 1 0]", null, "[1 0 0]"], "change_in_formation_energy_meV": [4, 0, -30], "the_same_at_the_conduction_band_meV": [34, 0, -76], "mean_distance_from_S_to_its_2_nearest_Si_Å": [2.189, 2.191, 2.196]}, "charge_0": {"direction": ["[0 1 0]", null, "[1 0 0]"], "change_in_formation_energy_meV": [24, 0, -58], "mean_distance_from_S_to_its_2_nearest_Si_Å": [2.082, 2.084, 2.088]}, "(+1/0)_above_the_valence_band_eV": [1.531, 1.512, 1.484]}}, "run_times": ["HSE06 relaxation and search for lower states of the perfect supercell, in the DFT code (144 atoms): 24 s on one H200.", "HSE06 relaxation and search for lower states, in the DFT code, 2 runs (144 atoms): 28 to 29 s each on one H100.", "HSE06 relaxations and searches for lower states under strain of the perfect supercell, in the DFT code (144 atoms): 37 s on one H100.", "HSE06 relaxations and searches for lower states under strain of the perfect supercell, in the DFT code, 3 runs (144 atoms): 38 to 68 s each on one H200.", "HSE06 relaxations and searches for lower states under strain, in the DFT code, 2 runs (144 atoms): 134 to 135 s each on one H100.", "DD-r²SCAN relaxation and search for lower states of the perfect supercell, in the DFT code (144 atoms): 47 s on one H200.", "DD-r²SCAN relaxation and search for lower states, in the DFT code, 2 runs (144 atoms): 40 to 44 s each on one H100.", "r²SCAN relaxation and search for lower states of the perfect supercell, in the DFT code (144 atoms): 97 s on 8 vCPUs (AMD EPYC).", "r²SCAN relaxation and search for lower states, in the DFT code, 2 runs (144 atoms): 108 to 473 s each on 8 vCPUs (AMD EPYC, Intel Xeon)."]}